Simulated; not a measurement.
{"formula": "Fr2Zn2S3", "space_group": "C2/m", "property": "band gap", "method": {"name": "HSE06, without phonons or spin–orbit coupling, but for the values that name the coupling", "program": "dft", "known_error": "In our tests on 150 semiconductors to which it gave 1 to 4 eV, HSE06 missed the measured gap by 0.3 eV on average, and was up to about 1 eV too narrow in ionic ones."}, "notes": ["The change that spin–orbit coupling makes to the gap is from HSE06 made self-consistent with it.", "The remaining notes are on the crystal's structure and ground state.", "Nearly all the compounds of Fr from which the hull is built are copies of like elements' compounds, so a missing competing phase is likelier than usual."], "values": {"band_gap_eV": 2.76, "gap_type": "direct", "valence_top_at": "Γ", "conduction_bottom_at": "Γ", "least_direct_gap_eV": 2.76, "band_gap_with_spin_orbit_eV": 2.73, "least_direct_gap_with_spin_orbit_eV": 2.73}, "structure": {"cell": {"a": 13.196, "b": 4.03, "c": 8.765, "beta": 123.63}, "sites": [["Fr", "4i", 0.4235, 0, 0.6437], ["Zn", "4i", 0.1917, 0, 0.0622], ["S", "2a", 0, 0, 0], ["S", "4i", 0.1966, 0, 0.7893]], "relaxed_in": "r²SCAN+rVV10", "starting_structure": "a guess, made by putting other elements into a known structure and scaling its cell"}, "ground_state": {"method": "r²SCAN+rVV10", "program": "dft", "energy_above_hull_meV_per_atom": 53, "band_gap_eV": 2.19, "band_gap_with_spin_orbit_eV": 2.18, "magnetic_order": "none"}, "run_times": {"this_property": ["HSE06 single point with band energies (7 atoms, 54 k-points, bands at 5 k-points): 14 s on 16 vCPUs (Intel Xeon).", "HSE06 single point (7 atoms, 24 k-points): 8 s on 16 vCPUs (Intel Xeon).", "HSE06+SOC single point (7 atoms, 24 k-points): 3.4 min on 16 vCPUs (Intel Xeon).", "Together these used 61 vCPU-minutes."]}}